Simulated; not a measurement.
{"reaction": "Al(CH3)2Cl + (CH3)2NNH2 → Al(CH3N(CH3)NH)(CH3)2 + HCl", "what": "Protolysis in the gas: the CH3N(CH3)NH of (CH3)2NNH2 takes the place of Cl on Al, and that leaves with its H.", "about": "One reaction of two uncharged molecules in the gas. The first is a precursor for atomic layer or chemical vapour deposition, a fragment of one or the product of its earlier exchanges, and the other a co-reactant, etchant, by-product or radical that it may meet. Such reactions run where doses overlap, and are only analogues of those on a surface. The reaction was listed by rule, so the same pair may react faster in another way, and its molecules may never have been made. Each is taken as a monomer, though some, such as BH3 and many of Al's, dimerise. Formulas show which atoms are joined, and no multiple bonds.", "method": {"program": "PySCF 2.15.1, in Gaussian basis sets with density fitting. Elements beyond Kr have scalar-relativistic core potentials, and lighter ones no relativity.", "search": "The learned potential OrbMol-v2 searched each molecule's shapes, conformers and spins. It sought the path from random guesses with the bonds half made, and by drawing the free molecules together, and followed each saddle down on both sides. Isomers of one complex are taken to interconvert freely.", "structures": "The lowest few forms of each molecule and the lowest path's saddles were relaxed in ωB97X-D3(BJ), in def2-TZVP with def2-SVP on C and H. So were that path's intermediates, and the reactants' complex and the deepest one where the potential binds them by over 34 kJ/mol, in one whole spin. That functional also gave the harmonic vibrations (by finite differences), the dipoles, the Mayer bond orders and the Hirshfeld charges, whose free atoms are spherical, spin-restricted Hartree–Fock ones.", "energies": "Single points on those structures in def2-TZVPD, with no counterpoise correction. ωB97M-V is the main method, and each molecule has the spin that is lowest in it. Open shells are unrestricted, and so is a singlet saddle, pair's complex or molecule with a partly filled d shell, where ωB97X-D3(BJ) finds that lower. Those states were tested for stability only in that functional, from which the others start. The d⁰ molecules of Cr, Ru and Os were tested too, unless a doubt says otherwise, but are taken as open shells only where all four functionals prefer that by 8 kJ/mol or more, since exact exchange favours it. Other singlet molecules are restricted and untested. r²SCAN has no exact exchange, and usually puts barriers too low. Spin–orbit coupling is left out, but for the levels of free O, OH and halogen atoms, which are from separate first-order PBE0 runs in our DFT code.", "CCSD(T)": "On restricted Hartree–Fock orbitals with a frozen core, in def2-TZVPP, plus MP2's change on going to def2-QZVPP. It isn't extrapolated to a complete basis. Transition metals' outer s and p shells, and the d shells of Ga to Br and In to I, are correlated in these valence bases with no counterpoise correction, which overbinds their saddles and complexes (by up to 26 kJ/mol, or 39%, in a few tests in MP2).", "thermal_terms": "Ideal gases at 1 bar, of rigid rotors with unscaled harmonic vibrations, each in one conformer. The entropy of modes under about 100 cm⁻¹ is damped by Grimme's formula. All the methods share these terms.", "rates": "Transition-state theory from the free reactants over each saddle, with Eckart's tunnelling. That is in series with their meeting, as hard spheres 5 Å across, and with the products' parting, by detailed balance with such a meeting (or for a single product, with its falling apart at kT/h). They're forward rates, in the limit of high pressure, with any complex in a steady state. An error of 10 kJ/mol changes one eightfold at 300 °C. The shared entropies' error can be tenfold too, and isn't in the spread."}, "known_errors": ["Against measurements on small molecules, ωB97M-V missed three of our five marks. Its reaction enthalpies are off by 7 kJ/mol on average (8%) in 27 cases with no transition metal, which passed, and by 20 (24%) in 14 with one, which missed. Its 16 rates of abstraction are off threefold on average, which passed. Its 12 other rates are off twentyfold, and their changes between like cases by 106%, which missed. The worst are its only two of transition metals: Ti(NMe2)4 with NH3 is ten million times too slow, for no known reason, and Fe(CO)4 with H2, which changes spin, 20,000 times too fast. Its 20 activation energies are off by 7 kJ/mol (42%), which missed. In that order CCSD(T), which lacks that Ti case, is off by 6%, 16%, elevenfold, eightfold and 21%. Four more cases have no calculated rate. Nearly all the rates are of silanes and germanes, and none is of Mo, W, Ru, Rh or Ir, nor of an exchange between centres, a silylation, an addition to an oxo or a transfer of O.", "In 47 random cases with a rate, most of them small, a separate search from other random starts gave one over ten times higher in 1 (2%), by 300,000 times, and over ten times lower in 2.", "DFT refines only the potential's lowest saddle for a stage, unless that fails. "], "molecules": {"Al(CH3)2Cl": {"spin": "singlet", "reacting_bonds": ["Al–Cl 2.11 Å, order 1.14"], "charges_e": ["Al +0.58"], "dipole_D": 2.18, "symmetry_number": 2}, "(CH3)2NNH2": {"spin": "singlet", "reacting_bonds": ["H–N 1.01 Å, order 0.99"], "dipole_D": 1.7, "symmetry_number": 1}, "Al(CH3N(CH3)NH)(CH3)2": {"spin": "singlet", "reacting_bonds": ["Al–N 1.84 Å, order 0.86; summed over that group's 2 donor atoms, 1.35"], "charges_e": ["Al +0.50"], "dipole_D": 2.86, "symmetry_number": 1}, "HCl": {"spin": "singlet", "reacting_bonds": ["H–Cl 1.28 Å, order 0.99"], "dipole_D": 1.26, "symmetry_number": 1}}, "reaction_enthalpy_at_298_K_kJ_mol": {"ωB97M-V": 65.4, "PW6B95-D3(BJ)": 66.1, "PBE0-D3(BJ)": 69.7, "r²SCAN-D4": 65.3, "CCSD(T)": 59.5, "range": "10.2 kJ/mol, 16% of their mean size", "signs": "agree"}, "of_which_zero_point_kJ_mol": -12.9, "reaction_entropy_at_298_K_J_mol_K": -34.3, "ωB97M-V_reaction_free_energy_at_1_bar_kJ_mol": {"100 °C": 78.2, "200 °C": 81.5, "300 °C": 84.5, "400 °C": 87.3}, "paths": [{"whole_spin": "singlet", "tries": 64, "path": "The lowest found. A lower one may exist.", "stages": [{"no_barrier": "On the potential the free products can fall together into the reactants' complex with no barrier. ωB97X-D3(BJ) single points at 18 places on that approach, from +13 to -213 kJ/mol over those molecules in their lowest spins, show none over 4 kJ/mol, though one between two of them wouldn't show, and that functional and basis tend to bind more than ωB97M-V does."}], "lowest_complexes_found": [{"what": "the reactants' complex", "enthalpy_over_the_free_reactants_at_298_K_kJ_mol": {"ωB97M-V": -132.3, "PW6B95-D3(BJ)": -127.7, "PBE0-D3(BJ)": -129.7, "r²SCAN-D4": -131.8, "range": "4.6 kJ/mol, 4% of their mean size", "signs": "agree"}, "entropy_at_298_K_J_mol_K": -191.1, "parting": ["Al–Cl 2.18 Å, order 0.95", "H–N 1.02 Å, order 0.97"], "forming": ["Al–N 2.06 Å, order 0.49; summed over that group's 2 donor atoms, 0.52", "H–Cl 2.50 Å, order 0.06"], "charge_on_the_first_reactants_atoms_e": -0.31}]}], "rates": {"no_saddle": "The methods enter only by the reaction's free energy, so their agreement says nothing of the rate's error.", "°C": [100, 200, 300, 400], "log10_rate_constant_cm3_per_molecule_and_s": {"ωB97M-V": [-20.3, -18.3, -17.0, -16.0], "PW6B95-D3(BJ)": [-20.4, -18.4, -17.0, -16.1], "PBE0-D3(BJ)": [-20.9, -18.8, -17.4, -16.4], "r²SCAN-D4": [-20.3, -18.3, -17.0, -16.0], "CCSD(T)": [-19.5, -17.7, -16.4, -15.6], "range": [1.4, 1.1, 1.0, 0.8]}, "ωB97M-V_log10_chance_per_collision": [-10.9, -8.9, -7.6, -6.7], "ωB97M-V_limited_at_300_°C_by": "the products' parting, so this is only a ceiling, and the need to line up can make the real rate far lower"}, "doubts": ["Some of these results are doubtful; see the notes after them."], "notes_on_the_results": {"doubts": ["At 100 °C and 1 bar a complex's free energy in ωB97M-V is 61 kJ/mol under both the free reactants' and the products'. So once collisions have cooled it the pair can be held there, and the products may come far more slowly than this rate, which counts only free reactants."]}, "run_times": ["search over shapes, conformers and spins, with the learned potential OrbMol-v2, 4 runs (2 to 20 atoms): 10 to 79 s each on 4 vCPUs (AMD EPYC, Intel Xeon).", "ωB97X-D3(BJ) relaxations and vibrations, and single points in four functionals, in PySCF, 3 runs (2 to 12 atoms): 8 to 291 s each on 4 vCPUs (AMD EPYC).", "ωB97X-D3(BJ) relaxations and vibrations, and single points in four functionals, in PySCF (20 atoms): 922 s on 8 vCPUs (AMD EPYC).", "search for a reaction's path, with the learned potential OrbMol-v2 (22 atoms): 458 s on 16 vCPUs (Intel Xeon).", "ωB97X-D3(BJ) single points along a path, in PySCF (22 atoms): 188 s on 8 vCPUs (AMD EPYC).", "ωB97X-D3(BJ) relaxation of a complex, its vibrations, and single points in four functionals, in PySCF (22 atoms): 1,673 s on 8 vCPUs (Intel Xeon).", "CCSD(T) in a triple-zeta basis, and MP2 in that and a quadruple-zeta one, in PySCF, 2 runs (10 to 12 atoms): 167 to 357 s each on 8 vCPUs (AMD EPYC).", "CCSD(T) in a triple-zeta basis, and MP2 in that and a quadruple-zeta one, in PySCF (20 atoms): 2,968 s on 16 vCPUs (AMD EPYC).", "CCSD(T) in a triple-zeta basis, and MP2 in that and a quadruple-zeta one, in PySCF (2 atoms): 4 s on 4 vCPUs (AMD EPYC)."]}